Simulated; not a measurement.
{"material": "P4/mmm MnPt(001) on I-42d AgAlS₂(101)", "family": "metals on semiconductors and insulators", "design": {"substrate": "AgAlS2", "film": "MnPt", "fit": 1}, "method": "One abrupt interface between two stoichiometric slabs in vacuum, at 0 K, with the film strained to the substrate. Indices are on the axes of each space group's standard setting. Each crystal was relaxed beforehand in r²SCAN+rVV10 in VASP. The learned potential PET-MAD ranked its faces and endings, and with D3 chose the arrangement, and but for magnetic metals and some other magnets set the film's thinning and inner displacements and each slab's far face, which DFT holds as they are. r²SCAN+rVV10 in our DFT code (PAW, 480 eV, dipole correction) relaxed up to 6 Å on each side of the interface, and the same atoms of each slab alone, for up to three pairs of endings. The values are those of the pair with the highest work of separation less the cost of its two cuts, which is the potential's less what the bare slabs gain in DFT. Band edges are those of the unstrained bulk crystals in HSE06, plus any spin–orbit shift from r²SCAN in VASP, lined up by the atoms' potentials in each slab's middle, and followed to the interface along any field there.", "check_against_measurements": {"summary": "The barriers were compared with published measurements on 249 pairs, whatever face was measured and with a pair's two barriers related by its measured gap, and were 0.45 eV off for electrons and 0.53 for holes (root mean square), with the largest misses on wide gaps. Their differences between two substrates under one metal beat predicting none, though for electrons only narrowly without the gaps of over 5 eV, but those between two metals on one substrate didn't: they were 0.44 eV off against 0.38, though 70% of those measured at 0.2 eV or more had the right sign. The works were compared with those of 62 pairs, mostly from liquid drops on ceramics or glass and then raised by 28% (the median by which the solid metals' calculated surface energies exceed their liquids' measured surface tensions), and were 0.76 J/m² too high on average, most of all on nitrides, SiC and diamond, and their differences were worse than predicting none (1.04 against 0.54 J/m²). The dipole is unchecked. Where two metals' barriers were calculated to differ by 0.65 eV or more, the measured difference was typically a third of that, so a ranking of metals is the calculation's, and may not hold in real contacts. The 25 electron barriers that were calculated at 0.6 eV or less, with 1.5 eV or more for holes, were 0.5 eV too low on average. About a fifth of the library was added after this comparison: most of its magnets, ordered alloys and semimetals, every crystal of over 24 atoms, and those with Pr, Nd or a noble gas. Eleven electron barriers with those metals, seven of them Cr's, were then 0.77 eV off, or 0.43 without Cr on BN, which was 2.2 eV too low. Three more were stopped unfinished.", "properties": {"electron barrier": {"bar": "missed, with an error in a change of substrate of 0.63 eV, against a bar of 0.40 and 1.31 for predicting no change", "least_change_taken_as_resolved": "0.65 eV"}, "hole barrier": {"bar": "missed, with an error in a change of substrate of 0.80 eV, against a bar of 0.40 and 1.71 for predicting no change", "least_change_taken_as_resolved": "0.8 eV"}}, "failed": {"a barrier's change between two metals on one substrate": "an error of 0.44 eV, against a bar of 0.40 and 0.38 for predicting no change", "work of separation": "an error in a change of 1.04 J/m², against a bar of 0.45 and 0.54 for predicting no change"}}, "known_limit": "Against measurements of liquid metals on crystals with a gap, this method's works of separation did worse than predicting no change. They are those of ideal, clean faces, and can be many times the measured ones, above all on diamond, SiC and nitrides. Our DFT code often warns that a k-mesh, which is shifted off Γ, lacks the crystal's symmetry. For 107 bulk crystals with that warning, the HSE06 gaps were within 0.1 eV of VASP's. Its effect on the slabs is untested.", "warnings": ["r²SCAN often makes a magnetic metal's moments too large, as it may MnPt's.", "Nothing tests how far the two crystals would react in time, or whether this interface could be grown. Other faces, endings or oxygen contents can give very different values."], "caution": "Some of these results are doubtful; see the notes after them.", "substrate": {"formula": "AgAlS2", "space_group": "I-42d", "lattice_lengths_A": [5.707, 5.707, 10.278], "face": "(101)", "cells_in_the_ending": 1, "outer_planes_before_relaxing": "Ag, S at 0.6 Å, Ag at 1.2 Å, S at 2.1 Å", "on_the_relaxed_bare_face": "each element's outermost atom lies at a depth of 0.0 Å for S, 0.4 Å for Ag and 2.0 Å for Al", "hse06_gap_eV": 3.19, "r2scan_rvv10_gap_without_spin_orbit_coupling_eV": 2.51, "spin_orbit_coupling_included": true, "bare_ionisation_energy_eV": 6.63, "bare_electron_affinity_eV": 3.44}, "film": {"formula": "MnPt", "space_group": "P4/mmm", "lattice_lengths_A": [2.826, 2.826, 3.649], "face": "(001)", "cells_in_the_ending": 1, "outer_planes_before_relaxing": "Mn₂, Pt₂ at 1.8 Å", "on_the_relaxed_bare_face": "each element's outermost atom lies at a depth of 0.0 Å for Mn and 1.7 Å for Pt", "note": "The lattice lengths are the unstrained crystal's, and the bare levels the strained film's.", "bare_work_function_eV": 4.3}, "fit": "4 cells of MnPt(001) on 2 of AgAlS₂(101), with [010] along [010], in 67.1 Å² and 128 atoms; the film is strained by +4.0% and +1.0% in the plane and −2.8% along its normal", "values": {"electron_barrier_eV": 0.83, "hole_barrier_eV": 2.36, "work_of_separation_J_per_m2": 1.71, "shortest_distance_across_A": 2.56, "interface_dipole_eV": 0.03}, "standard_errors": {}, "definitions": {"electron_barrier_eV": "The substrate's conduction edge less the Fermi level.", "hole_barrier_eV": "The Fermi level less the substrate's valence edge.", "work_of_separation_J_per_m2": "The energy to part the interface into two relaxed slabs, with the film still strained.", "shortest_distance_across_A": "The shortest distance between an atom of the substrate and one of the film.", "interface_dipole_eV": "How far joining raises the film's levels against the substrate's, from where a common vacuum level puts them."}, "search": ["the learned potential PET-MAD, with D3's dispersion, relaxed 32 placings of 4 pairs of endings, and has a work of separation of 3.23 J/m² for this one", "AgAlS₂ ends, before relaxing and in one cell of its face, in Ag, S at 0.6 Å, Ag at 1.2 Å, S at 2.1 Å", "MnPt ends, before relaxing and in one cell of its face, in Mn₂, Pt₂ at 1.8 Å", "the potential has no spin, and was given V in place of Mn", "in the search, magnetic MnPt kept its bulk's structure throughout"], "other_endings": ["in the same DFT with AgAlS₂ ending in S, Al at 0.4 Å, S at 1.0 Å, Al at 1.7 Å, which ranks 0.48 J/m² behind: electron barrier 0.90 eV, hole barrier 2.29 eV, dipole −0.38 eV and work of separation 1.22 J/m², with a bare ionisation energy of 6.98 eV for AgAlS₂ and Mn–S nearest across (its joined cell's furthest atom, of Al, moved 1.38 Å; less sure, for a rearranged joined cell, the start of a reaction or of mixing and an unsettled relaxation)"], "bonding": "shortest distance across 2.56 Å (Mn–S, the film's atom first); contacts within 1.17 times their covalent radii and 0.7 Å of both atoms' shortest: Mn–S 11.9 per nm² at 2.56–2.66 Å, Mn–Ag 23.8 per nm² at 2.67–3.00 Å", "magnetism": ["bulk MnPt is antiferromagnetic, with 4.0 µB on Mn, which came lowest from 6 collinear starts in VASP's r²SCAN before it was relaxed, by 72 meV for each magnetic atom; longer and non-collinear orders weren't tried, and the real crystal's may differ", "in our DFT code's spheres, which differ from VASP's, its magnetic atoms nearest the interface have 4.0 to 4.1 µB on Mn, against 4.2 µB on Mn at the bare face; inside the slab they have 4.1 µB on Mn", "MnPt's cells are counted as magnetic ones, and its slab's moments needn't cancel", "with spins started as in the bulk, the joined cell has 0.0 µB, and its parts 0.0"], "moments_of_the_structures_atoms_bohr_magnetons": [-0.0, 0.0, -0.0, 0.0, 0.0, -0.0, 0.0, -0.0, -0.0, -0.0, -0.0, -0.0, -0.0, -0.0, -0.0, -0.0, -0.0, -0.0, 0.0, 0.0, -0.0, 0.0, 0.0, -0.0, -0.0, 0.0, -0.01, 0.0, -0.01, 0.0, -0.01, -0.01, -0.0, 0.0, -0.0, 0.0, 0.0, -0.0, 0.0, 0.0, 0.0, 0.0, 0.0, 0.0, 0.0, 0.0, 0.0, 0.0, 0.0, 0.0, -0.0, -0.0, 0.0, -0.0, -0.0, 0.0, 0.0, -0.0, 0.01, -0.0, 0.01, -0.0, 0.01, 0.01, 0.0, -0.0, 4.06, -4.06, 0.0, -0.0, 4.09, -4.09, -0.0, -0.0, 4.05, -4.07, -0.01, -0.0, 4.1, -4.08, 0.0, -0.0, 4.06, -4.06, 0.0, -0.0, 4.09, -4.09, 0.0, -0.0, 4.07, -4.05, 0.01, 0.01, 4.07, -4.1, 0.0, -0.0, 4.06, -4.06, 0.0, -0.0, 4.08, -4.09, 0.0, -0.0, 4.06, -4.07, 0.0, -0.01, 4.05, -4.14, 0.0, -0.0, 4.06, -4.06, 0.0, -0.0, 4.09, -4.08, 0.0, 0.0, 4.07, -4.06, -0.01, 0.01, 4.14, -4.05], "structure": {"cell_A": [[5.708, 0.0, 0.0], [0.0, 11.756, 0.0], [0.0, 0.0, 46.08]], "symbols": "S Al S Al S Ag S Ag S Al S Al S Ag S Ag S Al S Al S Ag S Ag S Al S Al S Ag S Ag S Al S Al S Ag S Ag S Al S Al S Ag S Ag S Al S Al S Ag S Ag S Al S Al S Ag S Ag Pt Pt Mn Mn Pt Pt Mn Mn Pt Pt Mn Mn Pt Pt Mn Mn Pt Pt Mn Mn Pt Pt Mn Mn Pt Pt Mn Mn Pt Pt Mn Mn Pt Pt Mn Mn Pt Pt Mn Mn Pt Pt Mn Mn Pt Pt Mn Mn Pt Pt Mn Mn Pt Pt Mn Mn Pt Pt Mn Mn Pt Pt Mn Mn", "substrate_atoms": 64, "positions_from_the_learned_potential_A": [[4.21, 0.35, 6.62], [3.22, 1.97, 7.64], [4.09, 3.97, 7.42], [2.83, 5.67, 8.17], [1.32, 1.6, 8.69], [5.57, 3.59, 9.43], [1.69, 5.25, 10.1], [2.86, 1.19, 10.68], [4.28, 3.14, 11.57], [2.85, 4.83, 11.98], [1.18, 0.77, 12.6], [0.0, 2.58, 13.22], [1.43, 4.28, 13.63], [2.85, 0.34, 14.47], [4.53, 2.15, 15.09], [2.85, 3.97, 15.72], [1.43, 0.03, 16.56], [0.0, 1.72, 16.96], [1.18, 3.54, 17.59], [0.0, 5.35, 18.21], [4.28, 1.17, 18.62], [2.85, 3.11, 19.46], [4.53, 4.92, 20.08], [5.59, 0.76, 20.74], [1.37, 2.65, 21.62], [0.03, 4.45, 21.9], [4.02, 0.34, 22.76], [2.83, 2.21, 23.28], [4.07, 4.05, 23.32], [5.37, 11.31, 25.04], [2.44, 2.19, 25.6], [5.43, 5.04, 25.18], [1.36, 6.23, 6.62], [0.36, 7.85, 7.64], [1.23, 9.85, 7.42], [5.68, 11.55, 8.17], [4.17, 7.48, 8.69], [2.72, 9.46, 9.43], [4.54, 11.13, 10.1], [0.01, 7.07, 10.68], [1.43, 9.01, 11.57], [0.0, 10.71, 11.98], [4.03, 6.64, 12.6], [2.85, 8.46, 13.22], [4.28, 10.15, 13.63], [0.0, 6.21, 14.47], [1.68, 8.03, 15.09], [5.71, 9.85, 15.72], [4.28, 5.91, 16.56], [2.85, 7.6, 16.96], [4.03, 9.42, 17.59], [2.85, 11.23, 18.21], [1.43, 7.05, 18.62], [0.0, 8.99, 19.46], [1.68, 10.8, 20.08], [2.73, 6.64, 20.74], [4.22, 8.53, 21.62], [2.89, 10.33, 21.9], [1.17, 6.22, 22.76], [5.69, 8.08, 23.28], [1.22, 9.93, 23.33], [2.52, 5.43, 25.04], [5.29, 8.07, 25.6], [2.58, 10.92, 25.18], [2.51, 8.1, 39.46], [2.51, 5.16, 39.46], [1.08, 6.63, 37.68], [3.93, 6.63, 37.68], [2.51, 8.1, 35.91], [2.51, 5.16, 35.91], [1.08, 6.63, 34.14], [3.93, 6.63, 34.14], [2.51, 8.1, 32.36], [2.51, 5.16, 32.36], [1.08, 6.63, 30.59], [3.93, 6.63, 30.59], [2.51, 8.1, 28.81], [2.51, 5.16, 28.81], [1.08, 6.63, 27.04], [3.93, 6.63, 27.04], [2.51, 2.23, 39.46], [2.51, 11.04, 39.46], [1.08, 0.76, 37.68], [3.93, 0.76, 37.68], [2.51, 2.23, 35.91], [2.51, 11.04, 35.91], [1.08, 0.76, 34.14], [3.93, 0.76, 34.14], [2.51, 2.23, 32.36], [2.51, 11.04, 32.36], [1.08, 0.76, 30.59], [3.93, 0.76, 30.59], [2.51, 2.23, 28.81], [2.51, 11.04, 28.81], [1.08, 0.76, 27.04], [3.93, 0.76, 27.04], [5.36, 11.04, 39.46], [5.36, 8.1, 39.46], [3.93, 9.57, 37.68], [1.08, 9.57, 37.68], [5.36, 11.04, 35.91], [5.36, 8.1, 35.91], [3.93, 9.57, 34.14], [1.08, 9.57, 34.14], [5.36, 11.04, 32.36], [5.36, 8.1, 32.36], [3.93, 9.57, 30.59], [1.08, 9.57, 30.59], [5.36, 11.04, 28.81], [5.36, 8.1, 28.81], [3.93, 9.57, 27.04], [1.08, 9.57, 27.04], [5.36, 5.16, 39.46], [5.36, 2.23, 39.46], [3.93, 3.7, 37.68], [1.08, 3.7, 37.68], [5.36, 5.16, 35.91], [5.36, 2.23, 35.91], [3.93, 3.7, 34.14], [1.08, 3.7, 34.14], [5.36, 5.16, 32.36], [5.36, 2.23, 32.36], [3.93, 3.7, 30.59], [1.08, 3.7, 30.59], [5.36, 5.16, 28.81], [5.36, 2.23, 28.81], [3.93, 3.7, 27.04], [1.08, 3.7, 27.04]], "relaxed_positions_A": [[4.21, 0.35, 6.62], [3.22, 1.97, 7.64], [4.09, 3.97, 7.42], [2.83, 5.67, 8.17], [1.32, 1.6, 8.69], [5.57, 3.59, 9.43], [1.69, 5.25, 10.1], [2.86, 1.19, 10.68], [4.28, 3.14, 11.57], [2.85, 4.83, 11.98], [1.18, 0.77, 12.6], [0.0, 2.58, 13.22], [1.43, 4.28, 13.63], [2.85, 0.34, 14.47], [4.53, 2.15, 15.09], [2.85, 3.97, 15.72], [1.43, 0.03, 16.56], [0.0, 1.72, 16.96], [1.18, 3.54, 17.59], [0.0, 5.35, 18.21], [4.28, 1.17, 18.62], [2.85, 3.11, 19.46], [4.53, 4.92, 20.08], [5.6, 0.8, 20.77], [1.4, 2.7, 21.6], [0.05, 4.49, 21.92], [4.06, 0.37, 22.75], [2.87, 2.23, 23.28], [4.13, 4.07, 23.38], [5.24, 11.2, 25.14], [2.29, 2.12, 25.52], [5.31, 5.0, 25.36], [1.36, 6.23, 6.62], [0.36, 7.85, 7.64], [1.23, 9.85, 7.42], [5.68, 11.55, 8.17], [4.17, 7.48, 8.69], [2.72, 9.46, 9.43], [4.54, 11.13, 10.1], [0.01, 7.07, 10.68], [1.43, 9.01, 11.57], [0.0, 10.71, 11.98], [4.03, 6.64, 12.6], [2.85, 8.46, 13.22], [4.28, 10.15, 13.63], [0.0, 6.21, 14.47], [1.68, 8.03, 15.09], [5.71, 9.85, 15.72], [4.28, 5.91, 16.56], [2.85, 7.6, 16.96], [4.03, 9.42, 17.59], [2.85, 11.23, 18.21], [1.43, 7.05, 18.62], [0.0, 8.99, 19.46], [1.68, 10.8, 20.08], [2.75, 6.67, 20.77], [4.26, 8.58, 21.6], [2.9, 10.37, 21.92], [1.2, 6.24, 22.75], [5.72, 8.1, 23.28], [1.28, 9.95, 23.38], [2.39, 5.32, 25.14], [5.14, 8.0, 25.52], [2.46, 10.88, 25.36], [2.4, 8.03, 39.54], [2.4, 5.09, 39.54], [0.98, 6.56, 37.76], [3.83, 6.56, 37.76], [2.4, 8.03, 35.99], [2.4, 5.09, 35.99], [0.98, 6.56, 34.21], [3.83, 6.56, 34.21], [2.4, 8.03, 32.44], [2.4, 5.09, 32.44], [0.98, 6.55, 30.69], [3.82, 6.55, 30.69], [2.39, 8.03, 28.85], [2.4, 5.08, 28.89], [0.98, 6.57, 27.14], [3.79, 6.58, 27.16], [2.4, 2.15, 39.54], [2.4, 10.97, 39.54], [0.98, 0.68, 37.76], [3.83, 0.68, 37.76], [2.4, 2.15, 35.99], [2.4, 10.97, 35.99], [0.98, 0.68, 34.21], [3.83, 0.68, 34.21], [2.4, 2.15, 32.44], [2.4, 10.97, 32.44], [0.97, 0.68, 30.69], [3.84, 0.67, 30.69], [2.4, 2.14, 28.96], [2.4, 10.97, 28.86], [0.94, 0.7, 27.16], [3.84, 0.69, 27.14], [5.26, 10.97, 39.54], [5.26, 8.03, 39.54], [3.83, 9.5, 37.76], [0.98, 9.5, 37.76], [5.26, 10.97, 35.99], [5.26, 8.03, 35.99], [3.83, 9.5, 34.21], [0.98, 9.5, 34.21], [5.26, 10.97, 32.44], [5.26, 8.03, 32.44], [3.81, 9.5, 30.69], [0.99, 9.5, 30.69], [5.25, 10.95, 28.89], [5.25, 8.02, 28.96], [3.85, 9.48, 27.16], [0.94, 9.47, 27.15], [5.26, 5.09, 39.54], [5.26, 2.15, 39.54], [3.83, 3.62, 37.76], [0.98, 3.62, 37.76], [5.26, 5.09, 35.99], [5.26, 2.15, 35.99], [3.83, 3.62, 34.21], [0.98, 3.62, 34.21], [5.26, 5.09, 32.44], [5.26, 2.15, 32.44], [3.84, 3.62, 30.69], [0.96, 3.62, 30.69], [5.25, 5.1, 28.86], [5.25, 2.15, 28.85], [3.79, 3.59, 27.15], [1.0, 3.61, 27.16]], "largest_force_eV_per_A": 0.075}, "notes_on_the_results": {"warnings": ["The joined cell has rearranged, moving an atom of Ag in AgAlS₂ by 1.5 Å, and another search could end elsewhere.", "The crystals have begun to react or mix, and the values include that. These atoms have lost at least half of their shortest bonds to their own crystal, and are bonded to the other: 2 S of AgAlS₂ (from Ag to Mn)."]}, "run_times": ["structure search with the learned potential PET-MAD and D3 (128 atoms): 226 s on 16 vCPUs (Intel Xeon).", "r²SCAN+rVV10 potentials and edges of a bulk crystal in our DFT code (8 atoms): 5 s on 16 vCPUs (AMD EPYC).", "HSE06 band edges of a bulk crystal in our DFT code (8 atoms): 9 s on 16 vCPUs (AMD EPYC).", "r²SCAN+rVV10 relaxation of a slab in our DFT code, 7 runs (64 to 128 atoms): 133 to 3,862 s each on 16 vCPUs (Intel Xeon).", "r²SCAN+rVV10 single point of a slab in our DFT code, 2 runs (128 atoms): 282 to 425 s each on 60 vCPUs (AMD EPYC, Intel Xeon).", "r²SCAN+rVV10 single point of a slab in our DFT code, 3 runs (64 atoms): 97 to 262 s each on 16 vCPUs (Intel Xeon)."]}